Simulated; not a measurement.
{"property": "nucleation of a metal on a surface: a small cluster, flat against heaped", "metal": "Co", "atoms": 6, "substrate": "graphene", "series": ["Co clusters on graphene, by the number of atoms", "Clusters of 6 atoms on graphene, by the metal", "Clusters of 6 Co atoms, by the substrate"], "slab": "It's one free-standing layer. Its cell has 50 atoms.", "method": "Plane-wave PAW DFT, with a dipole correction, a 4×4 k-mesh and 0.05 eV of Gaussian smearing, from which the energies are extrapolated to none. r²SCAN+rVV10 (cutoff 510 eV) chose the structures. PBEsol (420 eV) and rev-vdW-DF2 (420 eV) relaxed those again wherever they give a value, with no wider search. Each of these has its own lattice constant. In the DFT code each final energy had a search for lower electronic states with collinear spins, which doesn't try every magnetic order. There is no spin–orbit, zero-point or thermal term, and no vibrations were calculated. The free atom is in each method's lowest state, which needn't be the real atom's.", "search": "The learned potentials PET-MAD-S v1.6.0 and PET-OMat-S v1.0.0 (with D3) and a third one relaxed 490 random, grown and altered starts, and any that split or came within 4.3 Å of its periodic image was dropped. r²SCAN+rVV10 at 450 eV on a 2×2 k-mesh shifted off Γ began to relax 22 of their low structures, and went on with 8, of which 4 had the full settings. A potential also chose some of the relaxations' steps, but every structure here ends on DFT's own forces (at most 0.06 eV/Å, or 0.08 in the other relaxed methods).", "definitions": "A cluster is heaped if an atom sits on top of others, or stands over 1.2 Å above one and clearly further from the slab, so an upright one counts. Any other is called flat, and can be tilted, puckered or even three-dimensional. Either may be a saddle. One under which a bond of the slab has parted counts apart, as reacted. Reactions, alloying and defects weren't searched for. But for their difference, the energies are of the lower of flat and heaped, and a positive binding is a gain.", "known_errors": "This method missed our own marks against measurements. In r²SCAN+rVV10, dimers' binding on metals had a median error of 47% (0.09 eV; always guessing the measured median gives 34%), too strong in 6 of 14, with the right sign in 10 of 11 changes over 0.1 eV. Lone atoms' binding, nearly all on metals, had a median error of 26% (0.53 eV; always guessing the measured median gives 15%), too strong in 21 of 26, with the right sign in 48 of 62 changes over 0.1 eV. Whether the flat cluster of six is the lower gave the observed wetting in 50 of 59 pairs, and wrongly said 'wets' in 9 and 'does not wet' in 0, while guessing that metals alone are wetted gets 50. No nitride, silica or passivated face was among these. A search of twice the effort from another seed, on 25 random pairs of this sort, ended over 0.1 eV lower for 8 of 129 structures and as much higher for 1 (by at most 1.2 eV, or 11% of that one's binding against free atoms). It found 6 forms that the first hadn't, and missed 3. With a denser mesh (and a metal one layer thicker) or a wider sheet, the binding per atom of 12 clusters of four against free atoms moved by at most 0.09 eV (2%). Heaped less flat moved by at most 0.11 eV (10% of its mean size), but for one case whose new search missed the lowest heap, by 2.0 eV.", "energies_eV": {"heaped less flat, for the whole cluster (positive if flat is lower)": {"r²SCAN+rVV10": -2.47, "PBEsol": -2.36, "rev-vdW-DF2": -2.43}, "binding per atom, against lone adatoms": {"r²SCAN+rVV10": 1.8, "PBEsol": 1.71, "rev-vdW-DF2": 1.81}, "binding of the last atom, against a lone adatom": {"r²SCAN+rVV10": 2.76, "PBEsol": 3.18, "rev-vdW-DF2": 3.1}, "energy per atom over the bulk metal": {"r²SCAN+rVV10": 2.28, "PBEsol": 2.35, "rev-vdW-DF2": 2.21}, "binding per atom, against free atoms": {"r²SCAN+rVV10": 2.61, "PBEsol": 3.47, "rev-vdW-DF2": 2.96}, "binding against two clusters, of 4 and 2 atoms": {"r²SCAN+rVV10": 3.24, "PBEsol": 3.43, "rev-vdW-DF2": 3.2}, "binding against two clusters, of 3 and 3 atoms": {"r²SCAN+rVV10": 3.33, "PBEsol": 3.38, "rev-vdW-DF2": 3.4}}, "agreement_on_the_sign": {"heaped less flat, for the whole cluster (positive if flat is lower)": "all 3 methods agree", "binding per atom, against lone adatoms": "all 3 methods agree"}, "structures_in_r²SCAN+rVV10": {"surface_cell_ang": [[12.27, 0.0], [6.14, 10.63]], "flat": {"shape": "planar", "raised_atoms": 0, "distances_between_neighbours_ang": [2.29, 2.32, 2.33, 2.34, 2.34, 2.36, 2.36, 2.43, 2.47], "each_atom's_nearest_in_the_slab_ang": ["C 2.05, C 2.21", "C 2.03", "C 2.08, C 2.25", "C 2.06, C 2.28", "C 2.16, C 2.19", "C 2.07, C 2.34"], "heights_over_the_clean_slab's_highest_atom_but_H_ang": [1.92, 2.04, 1.94, 1.95, 1.96, 2.03], "largest_move_of_a_slab_atom_but_H_ang": 0.15, "bader_charge_e": 1.49, "atoms'_Hirshfeld_moments_muB": [1.8, 1.8, 1.7, 1.9, 1.8, 2.1], "moment_of_the_cell_muB": 10.7, "work_function_eV": 4.09, "binding_within_the_cluster_lifted_off_and_frozen_eV": 12.06, "binding_of_that_frozen_cluster_to_the_slab_eV": 1.15, "distance_to_its_periodic_image_ang": 6.9, "atoms_from_its_middle_ang": ["Co -1.76 1.04 -0.05", "Co 0.70 1.03 0.07", "Co -0.56 -0.93 -0.03", "Co 1.78 -1.14 -0.03", "Co 0.37 -3.03 -0.02", "Co -0.53 3.04 0.06"], "nearest_slab_atoms_ang": ["C 0.94 1.34 -1.92", "C -1.53 1.34 -2.07", "C 2.18 -0.80 -2.02", "C -0.29 3.48 -1.95", "C -0.30 -0.80 -2.09", "C 0.95 -2.94 -2.10", "C -0.29 -3.64 -2.01", "C -2.76 0.63 -1.98", "C -1.53 -1.51 -1.98", "C 0.95 -1.51 -2.11", "C -1.53 2.77 -2.04", "C -0.29 0.63 -2.05", "C 0.94 2.77 -1.86", "C 2.18 0.63 -1.86", "C 3.41 -1.51 -1.99", "C -1.53 -2.93 -1.95", "C -0.29 4.90 -1.96", "C -2.76 -0.79 -1.92", "C 2.18 -3.64 -2.12", "C -0.29 -5.06 -2.01", "C -3.99 1.35 -2.00", "C -2.76 3.47 -2.09", "C 3.40 -2.92 -2.06", "C 3.41 1.34 -1.87", "C 2.17 3.47 -1.87"]}, "heaped": {"shape": "three-dimensional", "raised_atoms": 3, "distances_between_neighbours_ang": [2.26, 2.27, 2.28, 2.29, 2.29, 2.29, 2.29, 2.33, 2.33, 2.41, 2.57, 2.58, 3.29], "each_atom's_nearest_in_the_slab_ang": ["C 2.11, C 2.35", "C 2.13, C 2.13, C 2.29, C 2.29, C 2.43, C 2.43", "C 3.76", "C 4.10", "C 2.12, C 2.32", "C 3.78"], "heights_over_the_clean_slab's_highest_atom_but_H_ang": [2.0, 1.64, 3.54, 3.93, 1.99, 3.56], "largest_move_of_a_slab_atom_but_H_ang": 0.19, "bader_charge_e": 0.89, "atoms'_Hirshfeld_moments_muB": [2.0, 1.6, 2.4, 2.3, 2.0, 2.4], "moment_of_the_cell_muB": 12.7, "work_function_eV": 3.63, "binding_within_the_cluster_lifted_off_and_frozen_eV": 14.28, "binding_of_that_frozen_cluster_to_the_slab_eV": 1.39, "distance_to_its_periodic_image_ang": 9.5, "atoms_from_its_middle_ang": ["Co -0.90 1.21 -0.78", "Co 1.33 -0.01 -1.14", "Co 0.81 -1.13 0.76", "Co -1.13 0.01 1.15", "Co -0.93 -1.20 -0.78", "Co 0.83 1.12 0.78"], "nearest_slab_atoms_ang": ["C -0.76 1.42 -2.87", "C -0.76 -1.44 -2.88", "C 0.49 -0.72 -2.96", "C 0.49 0.71 -2.96", "C 1.71 -1.44 -2.88", "C 1.71 1.42 -2.89", "C -1.99 -0.72 -2.80", "C -1.99 0.71 -2.80", "C 2.94 -0.72 -2.80", "C 2.94 0.70 -2.81", "C -0.75 2.84 -2.79", "C -0.75 -2.85 -2.80", "C -3.22 -1.43 -2.75", "C -3.22 1.42 -2.75", "C -1.98 3.54 -2.75", "C -1.98 -3.56 -2.76", "C 1.71 -2.86 -2.83", "C 1.71 2.84 -2.83", "C 0.48 3.54 -2.80"]}}, "lone_adatom": {"binding_against_the_free_atom_eV": {"r²SCAN+rVV10": 0.81, "PBEsol": 1.77, "rev-vdW-DF2": 1.15}, "in_r²SCAN+rVV10": {"each_atom's_nearest_in_the_slab_ang": ["C 2.24, C 2.25, C 2.25, C 2.26, C 2.26, C 2.26"], "heights_over_the_clean_slab's_highest_atom_but_H_ang": [1.73], "largest_move_of_a_slab_atom_but_H_ang": 0.02, "bader_charge_e": 0.37, "atoms'_Hirshfeld_moments_muB": [2.6], "moment_of_the_cell_muB": 2.7, "work_function_eV": 4.11}}, "free_atom's_unpaired_electrons": {"r²SCAN+rVV10": 3.0, "PBEsol": 3.0, "rev-vdW-DF2": 3.0}, "bulk_metal_cohesive_energy_eV": {"r²SCAN+rVV10": 4.89, "PBEsol": 5.82, "rev-vdW-DF2": 5.17}, "fcc_Co_over_the_hcp_that_is_the_reference_eV": {"r²SCAN+rVV10": -0.04, "PBEsol": 0.02, "rev-vdW-DF2": 0.02}, "clean_slab_in_r²SCAN+rVV10": {"work_function_eV": 4.27}, "other_runs": "Those of the lone adatom, the clean slab and the other references are in this pair's record of two atoms, and each smaller cluster's in its own.", "run_times": ["relaxations with a learned potential, and not DFT, 5 runs (56 atoms): 1 to 24 s each on one shared H100.", "search for a cluster's structures on the learned potential PET-MAD-S v1.6.0 (56 atoms): 340 s on 8 vCPUs (AMD EPYC).", "search for a cluster's structures on the learned potential PET-OMat-S v1.0.0 (56 atoms): 366 s on 8 vCPUs (AMD EPYC).", "r²SCAN+rVV10 points of a first look at a cluster, in the DFT code, 5 runs (56 atoms): 91 to 244 s each on 8 vCPUs (AMD EPYC).", "r²SCAN+rVV10 points of a first look at a cluster (first steps chosen on PET-OMat-S v1.0.0, corrected to them), in the DFT code, 5 runs (56 atoms): 119 to 207 s each on 8 vCPUs (AMD EPYC).", "r²SCAN+rVV10 points of a first look at a cluster (first steps chosen on PET-MAD-S v1.6.0, corrected to them), in the DFT code, 12 runs (56 atoms): 109 to 213 s each on 8 vCPUs (AMD EPYC).", "r²SCAN+rVV10 points that relax a cluster (first steps chosen on PET-MAD-S v1.6.0, corrected to them), in the DFT code, 4 runs (56 atoms): 203 to 908 s each on 8 vCPUs (AMD EPYC).", "r²SCAN+rVV10 points that relax a cluster (first steps chosen on PET-OMat-S v1.0.0, corrected to them), in the DFT code, 2 runs (56 atoms): 364 to 385 s each on 8 vCPUs (AMD EPYC).", "r²SCAN+rVV10 points that relax a cluster, in the DFT code, 2 runs (56 atoms): 126 to 200 s each on 8 vCPUs (AMD EPYC).", "r²SCAN+rVV10 points that relax a cluster, with the search for lower states (first steps chosen on PET-OMat-S v1.0.0, corrected to them), in the DFT code (56 atoms): 2,002 s on 16 vCPUs (AMD EPYC).", "r²SCAN+rVV10 points that relax a cluster, with the search for lower states (first steps chosen on PET-MAD-S v1.6.0, corrected to them), in the DFT code, 2 runs (56 atoms): 816 to 1,353 s each on 16 vCPUs (AMD EPYC).", "r²SCAN+rVV10 points that relax a cluster, with the search for lower states, in the DFT code (56 atoms): 1,247 s on 16 vCPUs (AMD EPYC).", "PBEsol points that relax a cluster, with the search for lower states (first steps chosen on PET-MAD-S v1.6.0, corrected to them), in the DFT code, 2 runs (56 atoms): 299 to 396 s each on 16 vCPUs (AMD EPYC).", "rev-vdW-DF2 points that relax a cluster, with the search for lower states (first steps chosen on PET-MAD-S v1.6.0, corrected to them), in the DFT code, 2 runs (56 atoms): 388 to 586 s each on 16 vCPUs (AMD EPYC).", "r²SCAN+rVV10 single points of a cluster lifted off its slab, with the search for lower states, in the DFT code, 2 runs (6 atoms): 498 to 643 s each on 8 vCPUs (AMD EPYC)."]}